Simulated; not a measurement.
{"series": "Guests on sites of Ga at the I2 stacking fault on (0 0 0 1) in wurtzite GaN", "what_changes": "the guest", "about": "These values are gathered from the members' own records, and the series may have further members that aren't given here. A pair of members is compared in the methods that have both. The methods disagree on it if two put it in opposite orders, each by more than any stated margin, and it's otherwise too close to tell if one is within that margin. Signs are counted likewise. A percentage is null where the mean size is within the margin. Agreement between methods doesn't show that they're right.", "quantities": [{"quantity": "the segregation energy on the site nearest the fault's middle, in eV", "methods_and_checks": [{"for": ["Be on a site of Ga, at a charge of −1", "Mg on a site of Ga, at a charge of −1", "Ca on a site of Ga, at a charge of −1", "Mn on a site of Ga, at a charge of −1", "Zn on a site of Ga, at a charge of −1", "Cd on a site of Ga, at a charge of −1"], "about": "Each energy is against a site far from the fault, and is negative where the fault binds the guest. The fault is polar: in r²SCAN an electron's potential energy steps by −0.191 eV across it, as the height rises towards the cation face. So a negative guest lies 0.191 eV higher anywhere below the fault, until free carriers screen the step. Its energies are shifted to count from the crystal on the other side, with the repeated cell's own field taken out. Every method takes r²SCAN's step, so they agree more than they otherwise would. r²SCAN relaxed a member in the DFT code, with plane waves and PAW, and any other functional is a single point on that structure, scaled to its own volume but for HSE06 and TASK. No segregation energy has been checked against a measurement."}, {"for": ["B on a site of Ga, neutral", "Al on a site of Ga, neutral", "Sc on a site of Ga, neutral", "Fe on a site of Ga, neutral", "As on a site of Ga, neutral", "Y on a site of Ga, neutral", "In on a site of Ga, neutral", "Sb on a site of Ga, neutral"], "about": "Each energy is against a site far from the fault, and is negative where the fault binds the guest. r²SCAN relaxed a member in the DFT code, with plane waves and PAW, and any other functional is a single point on that structure, scaled to its own volume but for HSE06 and TASK. No segregation energy has been checked against a measurement."}, {"for": ["Si on a site of Ga, at a charge of +1", "Ti on a site of Ga, at a charge of +1", "Ge on a site of Ga, at a charge of +1", "Zr on a site of Ga, at a charge of +1", "Sn on a site of Ga, at a charge of +1"], "about": "Each energy is against a site far from the fault, and is negative where the fault binds the guest. The fault is polar: in r²SCAN an electron's potential energy steps by −0.191 eV across it, as the height rises towards the cation face. So a positive guest lies 0.191 eV higher anywhere above the fault, until free carriers screen the step. Its energies are shifted to count from the crystal on the other side, with the repeated cell's own field taken out. Every method takes r²SCAN's step, so they agree more than they otherwise would. r²SCAN relaxed a member in the DFT code, with plane waves and PAW, and any other functional is a single point on that structure, scaled to its own volume but for HSE06 and TASK. No segregation energy has been checked against a measurement."}], "members": [{"member": "Be on a site of Ga, at a charge of −1", "r2SCAN": 0.091, "HSE06": 0.097, "PBEsol": 0.089}, {"member": "B on a site of Ga, neutral", "r2SCAN": -0.008, "HSE06": 0.004, "PBEsol": -0.01}, {"member": "Mg on a site of Ga, at a charge of −1", "r2SCAN": 0.141, "HSE06": 0.138, "PBEsol": 0.14}, {"member": "Al on a site of Ga, neutral", "r2SCAN": 0.016, "HSE06": 0.017, "PBEsol": 0.014}, {"member": "Si on a site of Ga, at a charge of +1", "r2SCAN": 0.092, "HSE06": 0.094, "PBEsol": 0.09}, {"member": "Ca on a site of Ga, at a charge of −1", "r2SCAN": 0.246, "HSE06": 0.228, "PBEsol": 0.239}, {"member": "Sc on a site of Ga, neutral", "r2SCAN": 0.102, "HSE06": 0.095, "PBEsol": 0.096}, {"member": "Ti on a site of Ga, at a charge of +1", "r2SCAN": 0.158, "HSE06": 0.152, "PBEsol": 0.155}, {"member": "Mn on a site of Ga, at a charge of −1", "r2SCAN": 0.057, "HSE06": 0.07, "PBEsol": 0.032}, {"member": "Fe on a site of Ga, neutral", "r2SCAN": -0.005, "HSE06": 0.001, "PBEsol": -0.017}, {"member": "Zn on a site of Ga, at a charge of −1", "r2SCAN": 0.078, "HSE06": 0.08, "PBEsol": 0.076}, {"member": "Ge on a site of Ga, at a charge of +1", "r2SCAN": 0.097, "HSE06": 0.098, "PBEsol": 0.098}, {"member": "As on a site of Ga, neutral", "note": "The guest or a neighbour lies off its site at the reference, and some sites have another form or direction, which feels its images differently. In five such cases, the DFT code's r²SCAN energies in a cell with twice the sites differed by 0.01 to 0.04 eV (2 to 28%) at the main site, and by up to 0.09 eV at others.", "r2SCAN": -0.088, "HSE06": -0.112, "PBEsol": -0.068}, {"member": "Y on a site of Ga, neutral", "r2SCAN": 0.161, "HSE06": 0.148, "PBEsol": 0.153}, {"member": "Zr on a site of Ga, at a charge of +1", "r2SCAN": 0.235, "HSE06": 0.228, "PBEsol": 0.229}, {"member": "Cd on a site of Ga, at a charge of −1", "r2SCAN": 0.085, "HSE06": 0.074, "PBEsol": 0.08}, {"member": "In on a site of Ga, neutral", "r2SCAN": 0.008, "HSE06": -0.001, "PBEsol": 0.007}, {"member": "Sn on a site of Ga, at a charge of +1", "r2SCAN": 0.112, "HSE06": 0.106, "PBEsol": 0.113}, {"member": "Sb on a site of Ga, neutral", "note": "The lowest form found isn't the same at every site, so a lower one may have been missed at some.", "r2SCAN": -0.064, "HSE06": -0.141, "PBEsol": 0.018}], "agreement": {"margin": 0.01, "all methods": {"on_each_member's_sign": {"agree": 15, "disagree": 1, "too_close_to_tell": 3}, "on_each_pair's_order": {"agree": 145, "disagree": 4, "too_close_to_tell": 22}}, "HSE06 against r2SCAN": {"on_each_member's_sign": {"agree": 16, "disagree": 0, "too_close_to_tell": 3}, "on_each_pair's_order": {"agree": 149, "disagree": 1, "too_close_to_tell": 21}, "mean_difference": -0.00726, "mean_absolute_difference_as_percent_of_the_mean_size": 12.1, "mean_absolute_difference_in_changes_between_members_as_percent_of_their_mean_size": 17.4}, "PBEsol against r2SCAN": {"on_each_member's_sign": {"agree": 15, "disagree": 1, "too_close_to_tell": 3}, "on_each_pair's_order": {"agree": 153, "disagree": 3, "too_close_to_tell": 15}, "mean_difference": 0.00105, "mean_absolute_difference_as_percent_of_the_mean_size": 10.2, "mean_absolute_difference_in_changes_between_members_as_percent_of_their_mean_size": 15.8}}}, {"quantity": "the segregation energy on the next site, 2.3 Å from the fault's middle, in eV", "methods_and_checks": [{"for": ["Be on a site of Ga, at a charge of −1", "Mg on a site of Ga, at a charge of −1", "Ca on a site of Ga, at a charge of −1", "Mn on a site of Ga, at a charge of −1", "Zn on a site of Ga, at a charge of −1", "Cd on a site of Ga, at a charge of −1"], "about": "Each energy is against a site far from the fault, and is negative where the fault binds the guest. The fault is polar: in r²SCAN an electron's potential energy steps by −0.191 eV across it, as the height rises towards the cation face. So a negative guest lies 0.191 eV higher anywhere below the fault, until free carriers screen the step. Its energies are shifted to count from the crystal on the other side, with the repeated cell's own field taken out. Every method takes r²SCAN's step, so they agree more than they otherwise would. r²SCAN relaxed a member in the DFT code, with plane waves and PAW, and any other functional is a single point on that structure, scaled to its own volume but for HSE06 and TASK. No segregation energy has been checked against a measurement."}, {"for": ["B on a site of Ga, neutral", "Al on a site of Ga, neutral", "Sc on a site of Ga, neutral", "Fe on a site of Ga, neutral", "As on a site of Ga, neutral", "Y on a site of Ga, neutral", "In on a site of Ga, neutral", "Sb on a site of Ga, neutral"], "about": "Each energy is against a site far from the fault, and is negative where the fault binds the guest. r²SCAN relaxed a member in the DFT code, with plane waves and PAW, and any other functional is a single point on that structure, scaled to its own volume but for HSE06 and TASK. No segregation energy has been checked against a measurement."}, {"for": ["Si on a site of Ga, at a charge of +1", "Ti on a site of Ga, at a charge of +1", "Ge on a site of Ga, at a charge of +1", "Zr on a site of Ga, at a charge of +1", "Sn on a site of Ga, at a charge of +1"], "about": "Each energy is against a site far from the fault, and is negative where the fault binds the guest. The fault is polar: in r²SCAN an electron's potential energy steps by −0.191 eV across it, as the height rises towards the cation face. So a positive guest lies 0.191 eV higher anywhere above the fault, until free carriers screen the step. Its energies are shifted to count from the crystal on the other side, with the repeated cell's own field taken out. Every method takes r²SCAN's step, so they agree more than they otherwise would. r²SCAN relaxed a member in the DFT code, with plane waves and PAW, and any other functional is a single point on that structure, scaled to its own volume but for HSE06 and TASK. No segregation energy has been checked against a measurement."}], "members": [{"member": "Be on a site of Ga, at a charge of −1", "r2SCAN": 0.178, "HSE06": 0.187, "PBEsol": 0.171}, {"member": "B on a site of Ga, neutral", "r2SCAN": -0.018, "HSE06": -0.01, "PBEsol": -0.021}, {"member": "Mg on a site of Ga, at a charge of −1", "r2SCAN": 0.19, "HSE06": 0.194, "PBEsol": 0.187}, {"member": "Al on a site of Ga, neutral", "r2SCAN": 0.002, "HSE06": 0.002, "PBEsol": 0.001}, {"member": "Si on a site of Ga, at a charge of +1", "r2SCAN": 0.006, "HSE06": 0.001, "PBEsol": 0.007}, {"member": "Ca on a site of Ga, at a charge of −1", "r2SCAN": 0.197, "HSE06": 0.198, "PBEsol": 0.197}, {"member": "Sc on a site of Ga, neutral", "r2SCAN": 0.018, "HSE06": 0.016}, {"member": "Ti on a site of Ga, at a charge of +1", "r2SCAN": 0.042, "HSE06": 0.035, "PBEsol": 0.049}, {"member": "Mn on a site of Ga, at a charge of −1", "r2SCAN": 0.16, "HSE06": 0.17, "PBEsol": 0.148}, {"member": "Fe on a site of Ga, neutral", "r2SCAN": 0.005, "HSE06": 0.004, "PBEsol": 0.004}, {"member": "Zn on a site of Ga, at a charge of −1", "r2SCAN": 0.174, "HSE06": 0.18, "PBEsol": 0.17}, {"member": "Ge on a site of Ga, at a charge of +1", "r2SCAN": 0.013, "HSE06": 0.007, "PBEsol": 0.016}, {"member": "As on a site of Ga, neutral", "note": "The guest or a neighbour lies off its site at the reference, and some sites have another form or direction, which feels its images differently. In five such cases, the DFT code's r²SCAN energies in a cell with twice the sites differed by 0.01 to 0.04 eV (2 to 28%) at the main site, and by up to 0.09 eV at others."}, {"member": "Y on a site of Ga, neutral", "r2SCAN": 0.016, "HSE06": 0.012, "PBEsol": 0.021}, {"member": "Zr on a site of Ga, at a charge of +1", "HSE06": 0.037, "PBEsol": 0.054}, {"member": "Cd on a site of Ga, at a charge of −1", "r2SCAN": 0.17, "HSE06": 0.171, "PBEsol": 0.167}, {"member": "In on a site of Ga, neutral", "r2SCAN": -0.001, "HSE06": -0.005, "PBEsol": 0.0}, {"member": "Sn on a site of Ga, at a charge of +1", "r2SCAN": 0.016, "HSE06": 0.007, "PBEsol": 0.021}, {"member": "Sb on a site of Ga, neutral", "note": "The lowest form found isn't the same at every site, so a lower one may have been missed at some.", "r2SCAN": -0.069, "HSE06": -0.095, "PBEsol": -0.049}]}]}